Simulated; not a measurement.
{"formula": "SrGe7P12", "space_group": "R-3", "property": "surface energy and band edges", "of": {"face": "(1 0 -1 1)", "termination": "half a plane of Sr, with Ge at 0.54 Å beneath it as cut"}, "method": {"name": "r²SCAN on a slab", "program": "dft"}, "notes": ["The cut leaves half of one plane on each side, and a face that ends in a whole plane can have very different values.", "The cut breaks 9.9 Sr–P (3.47 to 3.73 Å), 3.3 Ge–P (2.33 Å) and 1.6 Ge–Ge (2.44 Å) bonds per nm², for the two new faces together.", "The slab is bare and stoichiometric. A learned potential (PET-OMat) chose its cut and starting positions, from which r²SCAN relaxed it, with its middle held.", "The remaining notes are on the crystal's structure and ground state.", "The gap in r²SCAN is typically 20 to 30% too narrow, by our tests."], "caution": "Some of these results are doubtful; see the notes after them.", "structure": {"cell": {"a": 12.709, "c": 9.214}, "sites": [["Sr", "3a", 0, 0, 0], ["Ge", "3b", 0, 0, 0.5], ["Ge", "18f", 0.0302, 0.429, 0.0465], ["P", "18f", 0.0046, 0.5696, 0.7033], ["P", "18f", 0.0664, 0.8949, 0.6853]], "relaxed_in": "r²SCAN", "starting_structure": "a guess, made by putting other elements into another crystal's structure, and relaxing or resizing it with learned potentials", "slab": {"atoms": 80, "thickness_A": 14.1, "surface_cell": {"a": 7.95, "b": 15.7, "gamma": 103.1}}}, "values": {"surface_energy_J_per_m2": null, "ionisation_energy_eV": null, "electron_affinity_eV": null}, "ground_state": {"method": "r²SCAN", "program": "dft", "energy_above_hull_meV_per_atom": 0, "magnetic_order": "none"}, "notes_on_the_results": {"notes": ["More than 3.5 Å below the face, neighbouring atoms move 1.1 Å against each other as the slab relaxes, so it may no longer be a piece of this crystal. So its figures are unreliable, and none is given as a value."], "on_the_method": {"known_error": "None applies, since it gives no value."}}, "run_times": {"this_property": ["The learned potential PET-OMat, first guess at the structure, which DFT may not use (20 atoms): 11 s on 4 vCPUs (AMD EPYC).", "The learned potential PET-OMat, screening and relaxations of candidate slabs, 3 runs (at most 128 atoms): from 2.0 min (1 face) to 11 min (14 faces) on 16 vCPUs (AMD EPYC), summing to 16 min.", "r²SCAN single point, 22 runs: from 18 s (20 atoms, 96 k-points) to 11 min (180 atoms, 18 k-points, cell with vacuum) on 16 vCPUs (Intel Xeon), summing to 42 min.", "r²SCAN single point, 2 runs (20 atoms, 36 k-points): 37 s each on 4 vCPUs (Intel Xeon).", "r²SCAN relaxation in a fixed cell, 10 runs (cell with vacuum): from 58 s (40 atoms, 9 k-points, 12 steps) to 11 min (180 atoms, 8 k-points, 9 steps) on 16 vCPUs (Intel Xeon), summing to 36 min.", "r²SCAN single point with band energies, 4 runs (cell with vacuum): from 1.8 min (60 atoms, 9 k-points, bands at 20 k-points) to 17 min (180 atoms, 18 k-points, bands at 10 k-points) on 16 vCPUs (Intel Xeon), summing to 28 min.", "r²SCAN single point with band energies, 2 runs (20 atoms, bands at 1 k-point): 8 s (3×3×3 k-mesh) and 13 s (54 k-points) on 4 vCPUs (Intel Xeon).", "HSE06 single point with band energies (20 atoms, 54 k-points, bands at 3 k-points): 71 s on 16 vCPUs (Intel Xeon).", "HSE06 single point, 3 runs (cell with vacuum): from 63 s (40 atoms, 4 k-points) to 7.1 min (80 atoms, 4 k-points) on 16 vCPUs (Intel Xeon), summing to 10 min.", "Together these used 36 vCPU-hours.", "These runs were for 5 cuts of its faces together."]}}